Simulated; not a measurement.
{"formula": "Ra2RuF8", "space_group": "C2/m", "property": "magnetic ground state among collinear orders", "method": {"name": "r²SCAN", "program": "dft", "known_error": "On insulators without a U in our tests, it told rightly whether a magnet has a net moment or is an antiferromagnet in 124 of 135, missed measured ordered moments by 0.4 μB on average, and gave an order to 9 of 22 that really have none."}, "notes": ["The moments are spins alone, and a site's is that within a sphere whose radius is about 0.4 of its atom's shortest bond. That holds only a third to three quarters of a 4d or 5d ion's spin.", "A label such as F1 counts that element's sites, in the structure's order.", "The values with spin–orbit coupling rest on a further run, with no atom moved and the spins started along c. All the others leave it out.", "Nearly all the compounds of Ra from which the hull is built are copies of like elements' compounds, so a missing competing phase is likelier than usual.", "The magnetic orders were compared without spin–orbit coupling, which is strong on Ru, and can change which is lowest."], "caution": "Some of these results are doubtful; see the notes after them.", "structure": {"cell": {"a": 10.957, "b": 8.15, "c": 5.064, "beta": 109.93}, "sites": [["Ra", "4i", 0.3338, 0, 0.6398], ["Ru", "2a", 0, 0, 0], ["F", "4i", 0.1039, 0, 0.7739], ["F", "4i", 0.4103, 0, 0.1948], ["F", "8j", 0.1154, 0.1665, 0.2384]], "relaxed_in": "r²SCAN", "starting_structure": "a guess, made by putting other elements into another crystal's structure, with its cell estimated from like compounds, by learned potentials and a fit to DFT's volumes"}, "values": {"magnetic_order": "antiferromagnetic", "kind_of_order_is_decided_in_this_method": false, "net_moment_μB_per_formula_unit": 0.0, "site_moments_μB": {"Ru": [1.14, -1.14], "F1": [0.12, -0.12]}, "with_spin_orbit": {"sizes_of_spin_moments_μB": {"Ru": 1.14}}, "without_it_on_the_same_k_points": {"sizes_of_spin_moments_μB": {"Ru": 1.14}}, "list_of_orders": [{"order": "the ground state's order (spins opposed in all of the Ru–Ru pairs at 5.06 Å and half at 6.83 Å)", "energy_meV_per_magnetic_atom": -0.6}, {"order": "spins opposed in all of the Ru–Ru pairs at 5.06 Å and all at 6.83 Å", "energy_meV_per_magnetic_atom": -0.6}, {"order": "spins opposed in all of the Ru–Ru pairs at 5.06 Å and none at 6.83 Å", "energy_meV_per_magnetic_atom": -0.5}, {"order": "spins opposed in none of the Ru–Ru pairs at 5.06 Å and all at 6.83 Å", "energy_meV_per_magnetic_atom": -0.1}, {"order": "parallel spins", "energy_meV_per_magnetic_atom": 0}]}, "ground_state": {"method": "r²SCAN", "program": "dft", "energy_above_hull_meV_per_atom": 47}, "notes_on_the_results": {"notes": ["By their coarse meshes of k-points, the list's energies can be several meV off.", "The lowest orders that were compared lie within 1 meV per magnetic atom of each other, so in this method the crystal would order only below about 10 K, if at all, unless other pairs of spins couple more strongly.", "The magnetic order is undecided, since the lowest states are too close to rank with confidence. One of them has a net moment of 2.0 μB per formula unit, and the values are for another. Spins are opposed in all of the Ru–Ru pairs at 5.06 Å and in half at 6.83 Å. The spins form alternating (1 1 −1) layers, 4.3 Å apart.", "This is the lowest state found from seven collinear starts. The list's distances and energies, per Ru, are from rougher runs with fewer k-points, on the structure relaxed from parallel spins. With the full k-points, and relaxed only where that promised a gain, this state lies 0.5 meV per Ru below parallel spins. Relaxing this order promised next to no gain, so its structure is the one to which the parallel start relaxed. The gap depends on the order: in r²SCAN and on the same k-points, another state, with a net moment of 2.0 μB per formula unit, has a gap that is 0.06 eV narrower. The list leaves out further states, from −0.1 up.", "Without a U, the gap in r²SCAN of a compound with moments on an open d shell can be several times too narrow."]}}